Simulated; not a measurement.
{"film": "amorphous Ga–Zn oxide (Ga:Zn = 1:1)", "defect": "an added N₂ molecule", "series": "N₂ molecules in amorphous Ga–Zn oxide (Ga:Zn = 1:1), from site to site", "method": "Plane-wave PAW DFT in our DFT code, at the one k-point (¼, ¼, ¼) and at the film's own fixed lattice. r²SCAN found the structures, with the middle of a smooth cutoff at 330 eV in the searches and then at 540 eV. HSE06, DD-PBE0 and HISS are single points at those structures, at 510 eV. DD-PBE0 has 1/ε∞ = 0.306 of exact exchange, by the film's calculated ε∞, and HISS is a double range-separated hybrid. An even number of electrons was relaxed without spin, and then tested for a lower magnetic state in r²SCAN, but not in the hybrids. \"HSE06, relaxed\" is no single point, but has each structure converged again in HSE06. At each charge DFT relaxed starting structures about the site. Where a first round of those gave a form of the wanted sort, with an even number of electrons, a learned potential proposed more. The lowest form of that sort was taken, which needn't be the lowest in the cell. Where hops were searched, it then settled, step by step, into any lower minimum that it reaches with its charge kept, either over less than 0.2 eV or, if that minimum is no hop away, by a way no higher than its lowest hop. The film wasn't annealed about it. Only whole, neutral N₂ was searched. The first starts lay within about 3.5 Å of the chosen O, and were followed wherever they relaxed to. No dispersion correction was added, which would lower a molecule's energy in the film. Its turning and rattling are treated as harmonic vibrations, which is crude in a wide void. A hop moves the defect by over 1.5 Å, or changes which anions are bonded to each other. It keeps its charge all the way, and in r²SCAN has a barrier back of at least 0.15 eV. Ways on which the charge leaves for a band weren't aimed at, and don't count. A hop may only cross the void that it's in, and leaving that can take several times as much, so the lowest doesn't show how mobile it is. It starts beside its cell's widest void, so the barriers to leaving that are probably higher than those between narrower places. A hop's barrier is r²SCAN's highest saddle over the start, with no zero-point energy or correction for images. Where it has several, those within 0.1 eV of that one were tested too, and some lower ones, as where its prefactor is large. Its rate adds the waiting time over any of them that lengthens the wait by a quarter or more in some method. An untested one may still be the slowest. A rate is along that one way, and counts no time in any minimum but the start. A hop's end may fall further. A single hop may be undone, so these aren't the activation energies of diffusion. Climbing-image nudged elastic bands (NEBs) ran towards the likeliest neighbouring minima. A saddle was sought at each hump, and any that converged was relaxed down both sides, until saddles, or NEBs with no hump, joined the two ends, or a few rounds had run. The lowest hops found are given, with each sort of end in turn. Rates are from harmonic transition-state theory with quantum modes and no thermal expansion, times Skodje and Truhlar's tunnelling factor for a parabolic barrier. A prefactor is one saddle's rate divided by exp(−barrier/kT), so it includes the zero-point energy, which the barrier leaves out. Every method's rate has r²SCAN's prefactor, in which any other mode within 15 cm⁻¹ of zero counts as 15. The modes are the whole cell's, at the lower cutoff. Structures and charges are r²SCAN's. A way that was still unjoined after a few rounds of NEBs was dropped, unless those put it under every joined hop, in which case more were run. In, Ga and Zn count as bonded to O, F or N within 2.65, 2.35 and 2.5 Å, and to Cl within 0.35 more. Two anions are bonded within 2.1 Å, or 2.3 with Cl. A metal's count of O leaves out an added O₂. Its bond to O is broken or made if it passes that length by 0.15 Å on both sides.", "film's_making": "The film is modelled by 8 cubic, periodic and stoichiometric cells of 162 atoms, with no surface and no hydrogen of their own. A learned potential cooled each from a melt, at 10 K/ps from 1,900 to 700 K, at no pressure. r²SCAN relaxed the cells to zero pressure, though a cube keeps a shear stress of about 1 GPa, and aged them: it put a vacancy (neutral, and +2) or a proton at each O, or a hydride beside each metal atom, relaxed, undid that and relaxed again, and kept any form that was over 0.04 eV lower with no O–O or metal–metal bond. A wider search can still find lower ones. A sputtered or ALD film isn't made so, and its structure may differ.", "known_errors": "At 14 sites of seven such defects in two compositions, r²SCAN's search was repeated with about twice the starts and paths. Two, of F and Cl in an O's place, found lower starts and hadn't ended. Of the others' 14 lowest barriers, eight stayed within 0.05 eV, and six fell, by 3 to 23%, so a lower hop is often missed. Converged again in cells four times as large, in r²SCAN at the lower cutoff, 13 barriers moved by 0.06 eV (root mean square; 4% of their mean), and one of them by about 20%. Another, which moves 26 atoms, didn't converge there. At the same structures, 94 r²SCAN barriers, none of them O₂'s, differed in VASP by 0.05 eV (root mean square; 4% of their mean), and the oxide ion's by 9%. Against the RPA at the same structures, 131 barriers of F, Cl, N₂ and the oxide ion differed by 8% in r²SCAN, 4% in HSE06, 5% in DD-PBE0 and 14% in HISS (root mean squares, over their mean of 1.3 eV). These defects' prefactors weren't tested, and nor was the harmonic approximation.", "lab_check": "We know of no measured barrier or rate that is surely this defect's, so these values are unchecked.", "cell": {"atoms": "Ga36 Zn36 O90", "side_Å": 12.71, "film's_density_g/cm³": 5.17}, "site": "cell 3, site 139, an O that was chosen beside its cell's widest void", "charges": [{"charge": "0", "start": {"it_is": "an N₂ molecule", "bonds": ["N–N at 1.095 Å"], "its_anions": [{"atom": "N", "its_metals_(and_how_many_O_each_has)": "none", "Bader_charge_e": -0.04}, {"atom": "N", "its_metals_(and_how_many_O_each_has)": "none", "Bader_charge_e": -0.04}]}, "search": "12 relaxations at neighbouring places, 9 NEBs and 8 saddles, some of which may be the same", "hops": [{"hop": "N₂ moves to another place", "its_move_Å": 5.49, "saddles_on_the_way": 2, "film's_change": {"furthest_move": "N by 6.21 Å", "move_over_0.5_Å": "2 N"}, "saddle": {"its_unstable_mode_moves_most": "N", "bonds": ["N–N at 1.102 Å"], "its_anions": [{"atom": "N", "its_metals_(and_how_many_O_each_has)": "Zn at 2.44 Å (3 O)", "Bader_charge_e": -0.04}, {"atom": "N", "its_metals_(and_how_many_O_each_has)": "none", "Bader_charge_e": -0.07}], "atoms_within_3.5_Å_of_the_moving_N_xyz": "N 0.00 0.00 0.00; N 0.60 -0.66 0.65; Zn -1.81 -1.57 0.42; O 1.69 0.98 -1.72; O -0.41 -1.75 -1.95; O 0.94 1.99 1.49; Zn 1.17 -0.71 -2.29; Zn 2.31 1.42 0.22; O -1.34 -0.78 2.26; Zn -0.52 1.00 2.49; O 1.94 -2.02 -0.91; O -3.06 -0.34 -0.29; Ga 0.52 -3.14 -1.03; O 3.32 -0.09 0.83", "imaginary_wavenumber_cm⁻¹": 78}, "end": {"it_is": "an N₂ molecule", "bonds": ["N–N at 1.098 Å"], "its_anions": [{"atom": "N", "its_metals_(and_how_many_O_each_has)": "none", "Bader_charge_e": 0.05}, {"atom": "N", "its_metals_(and_how_many_O_each_has)": "Zn at 2.21 Å (4 O)", "Bader_charge_e": -0.15}]}, "end_over_the_start_eV": {"r²SCAN": -0.18, "HSE06": -0.11, "DD-PBE0": -0.09, "HISS": -0.06, "HSE06, relaxed": -0.11}, "barrier_eV": {"r²SCAN": 1.56, "HSE06": 1.68, "DD-PBE0": 1.68, "HISS": 1.74, "HSE06, relaxed": 1.68}, "barrier's_range_across_methods": {"eV": 0.18, "percent_of_their_mean": 11}, "repeats": [{"method": "r²SCAN in VASP 6.6.1, with its usual PAW potentials (In_d, Ga_d, Zn, O and N), at 600 eV and at the same k-point and structures. Where a filled level lies within 0.5 eV of the conduction edge, the lower of a singlet and a triplet is taken. A charged cell's PBEsol start warns of BRMIX, as it begins from neutral atoms.", "barrier_eV": 1.57}], "zero-point_change_eV": 0.0, "rates": {"100 °C": {"prefactor_THz": 0.9, "log10_of_the_rate_per_second": {"r²SCAN": -9.1, "HSE06": -10.7, "DD-PBE0": -10.8, "HISS": -11.6, "HSE06, relaxed": -10.8}, "range_in_decades": 2.4}, "250 °C": {"prefactor_THz": 0.88, "log10_of_the_rate_per_second": {"r²SCAN": -3.1, "HSE06": -4.2, "DD-PBE0": -4.3, "HISS": -4.8, "HSE06, relaxed": -4.3}, "range_in_decades": 1.7}, "400 °C": {"prefactor_THz": 0.87, "log10_of_the_rate_per_second": {"r²SCAN": 0.2, "HSE06": -0.6, "DD-PBE0": -0.7, "HISS": -1.1, "HSE06, relaxed": -0.6}, "range_in_decades": 1.3}}}], "barriers_of_the_other_hops_that_were_found,_in_r²SCAN_at_the_lower_cutoff_eV": [2.94], "notes": ["r²SCAN's search also met a minimum 0.18 eV under the start, with the defect 5.5 Å away and 2 of the atoms moved by over 0.5 Å."]}], "note_on_the_runs": "A run of rough relaxations has up to four, with the time of all and the steps of the longest.", "run_times": ["rough r²SCAN relaxations of a search, in our DFT code, 3 runs (164 atoms): 427 to 598 s each on 4 vCPUs (AMD EPYC).", "rough r²SCAN bands, with their saddles and descents, in our DFT code, 9 runs (164 atoms): 643 to 5,102 s each on 4 vCPUs (AMD EPYC, AMD EPYC 9755, Intel Xeon).", "r²SCAN saddle search and single point, in our DFT code (164 atoms): 303 s on 8 vCPUs (AMD EPYC 9755).", "single points in HSE06, DD-PBE0, HISS, with the search for lower states, in our DFT code, 2 runs (164 atoms): 38 s each on one H100.", "HSE06 saddle search and single point, in our DFT code (164 atoms): 27 s on one H100.", "r²SCAN relaxation and single point, in our DFT code (164 atoms): 228 s on 8 vCPUs (AMD EPYC 9755).", "HSE06 relaxation and single point, in our DFT code (164 atoms): 22 s on one H100.", "the whole cell's rough r²SCAN force constants, by finite differences, in our DFT code, 2 runs (164 atoms): 175 to 190 s each on one H100."]}